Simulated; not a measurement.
{"formula": "TlAsClF3", "space_group": "P-1", "property": "orbital make-up of the electronic states", "method": {"name": "r²SCAN, with Löwdin's projections of the states", "program": "our DFT code", "known_error": "In our tests on 61 crystals, our DFT code and VASP agreed within 0.05 eV on a centre and 1 point on a share nine times in ten, but another choice of orbitals often changes a share by 10 to 60% of itself, and typically moves a centre by 0.1 eV, or by 0.3 for an early metal's d and 0.7 for a metal's p."}, "notes": ["Our DFT code projects the states on free atoms' orbitals, made orthogonal by Löwdin's method, and our own script averages over energy, so counts and shares are approximate.", "A shell's centre is the mean energy of the middle 80% of its filled states, over all its element's atoms, and its marks are the means around their 10% and 90% points. Its count includes its share of the bonds, so a formally empty shell has one too.", "What a shell has below the lowest energy that is counted, as in the 2s bands of N, O and F, is left out, so its count can be short.", "Energies are from the valence-band top, and states are counted down to −12 eV, or −17 for Tl 6s and As 4s. A shell may have gaps between its marks, so its centre is a mean and needn't be a level. Weight in a distant band can pull a mark far out, and the centre too.", "The shares of the highest filled and the lowest empty state are means over any states that are degenerate with them. Those within 0.3 eV can differ, since a flatter band nearby can outweigh that state.", "The rest of the states lies in shells that aren't named, such as most elements' outer s, or in no orbital, as between the atoms.", "These states are calculated without spin–orbit coupling, which would split Tl 6p.", "The remaining notes are on the crystal's structure and ground state.", "Without spin–orbit coupling, the gap in r²SCAN of a halide of Tl or Pb is typically about 10% too narrow.", "With spin–orbit coupling a gap in r²SCAN is usually too narrow, so it needn't be nearer the real one than the gap without."], "structure": {"cell": {"a": 4.559, "b": 7.63, "c": 8.404, "alpha": 112.19, "beta": 100.62, "gamma": 102.23}, "sites": [["Tl", "2i", 0.0497, 0.3417, 0.2162], ["As", "2i", 0.3489, 0.1565, 0.7125], ["Cl", "2i", 0.4112, 0.7477, 0.5696], ["F", "2i", 0.2439, 0.7816, 0.2058], ["F", "2i", 0.3022, 0.1247, 0.9047], ["F", "2i", 0.3714, 0.4105, 0.8098]], "relaxed_in": "r²SCAN", "starting_structure": "a guess, made by putting other elements into another crystal's structure, and relaxing or resizing it with learned potentials"}, "values": {"filled_shells": {"Tl 6s": {"electrons_per_atom": 2.0, "centre_eV": -2.45, "lower_mark_eV": -4.6, "upper_mark_eV": -0.2}, "Tl 6p": {"electrons_per_atom": 0.5, "centre_eV": -2.23, "lower_mark_eV": -5.2, "upper_mark_eV": -0.3}, "As 4s": {"electrons_per_atom": 1.5, "centre_eV": -7.46, "lower_mark_eV": -10.4, "upper_mark_eV": -1.2}, "As 4p": {"electrons_per_atom": 1.4, "centre_eV": -4.77, "lower_mark_eV": -6.3, "upper_mark_eV": -1.4}, "Cl 3p": {"electrons_per_atom": 5.5, "centre_eV": -1.03, "lower_mark_eV": -3.0, "upper_mark_eV": -0.2}, "F 2p": {"electrons_per_atom": 5.5, "centre_eV": -4.5, "lower_mark_eV": -7.0, "upper_mark_eV": -3.0}}, "shares_within_0.3_eV_of_the_valence_band_top_percent": {"Cl 3p": 61, "Tl 6s": 24, "F 2p": 5, "Tl 6p": 4, "As 4s": 3, "As 4p": 2, "the rest": 1}, "shares_within_0.3_eV_of_the_conduction_band_bottom_percent": {"As 4p": 44, "Tl 6p": 32, "F 2p": 9, "Cl 3p": 1, "the rest": 13}, "shares_of_the_highest_filled_state_percent": {"Cl 3p": 59, "Tl 6s": 24, "F 2p": 7, "As 4s": 4, "As 4p": 3, "Tl 6p": 2, "the rest": 1}, "shares_of_the_lowest_empty_state_percent": {"As 4p": 41, "Tl 6p": 37, "F 2p": 9, "the rest": 13}}, "ground_state": {"method": "r²SCAN", "program": "our DFT code", "energy_above_hull_meV_per_atom": 0, "magnetic_order": "none"}, "run_times": {"this_property": ["Our DFT code, r²SCAN single point with density of states (12 atoms, 96 k-points, 936-point k-mesh for the density of states): 72 s on 16 vCPUs (Intel Xeon)."]}}